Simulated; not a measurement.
{"formula": "Be2Cm2GeO7", "space_group": "P-42_1m", "property": "magnetic ordering temperature, exchange couplings and magnons", "method": {"name": "r²SCAN fit to collinear orders' energies, with a classical Monte Carlo", "program": "The DFT code and UppASD 6.0.2", "known_error": "Our tests had too few crystals with such spins to give its error."}, "notes": ["These values belong to the calculated collinear order, which may well not be the real one, and another order would have others.", "The couplings are from the energies of collinear orders, with the relaxed crystal held. 15 runs were made, in cells of up to 48 atoms. The k-meshes have 24 to 45 points.", "The Curie–Weiss temperature is much rougher than an ordering temperature, and can have the wrong sign where couplings compete.", "With the same couplings, quantum spins S would have mean-field and Curie–Weiss temperatures (S + 1)/S times as large as these classical ones.", "The remaining notes are on the crystal's structure and ground state.", "Nearly all the compounds of Cm from which the hull is built are copies of like elements' compounds, so a missing competing phase is likelier than usual.", "The gap in r²SCAN is typically 20 to 30% too narrow, by our tests.", "With spin–orbit coupling a gap in r²SCAN is usually too narrow, so it needn't be nearer the real one than the gap without.", "r²SCAN can choose the wrong magnetic order, or give one to a crystal that really has none."], "caution": "Some of these results are doubtful; see the notes after them.", "structure": {"cell": {"a": 7.549, "c": 4.882}, "sites": [["Be", "4e", 0.1342, 0.6342, 0.0417], ["Cm", "4e", 0.3412, 0.8412, 0.4958], ["Ge", "2a", 0, 0, 0], ["O", "2c", 0, 0.5, 0.1713], ["O", "4e", 0.1426, 0.6426, 0.7184], ["O", "8f", 0.0786, 0.8273, 0.2055]], "relaxed_in": "r²SCAN", "starting_structure": "a guess, made by putting other elements into another crystal's structure, with its cell estimated from like compounds, by learned potentials and a fit to DFT's volumes"}, "values": {"neel_temperature_K": null}, "ground_state": {"method": "r²SCAN", "program": "dft", "energy_above_hull_meV_per_atom": 0, "magnetic_order": "antiferromagnetic"}, "notes_on_the_results": {"notes": ["Because of the f moments of Cm, none of the figures below is given as a value.", "They are fitted to E = −Σ J e·e over pairs of unit vectors, so a positive J favours parallel spins. There are 7 couplings, out to 7.2 Å, which take in those of longer bonds. Of the couplings, 2 are too small to tell from none, and taken as none. The fit has no separate term for one bond within that reach, at 6.35 Å, so its coupling is either missing or taken in by others. The fit misses the energies by 0.01 meV per spin, where those energies span 8.9 meV per spin. The spins are Cm 7.0 μB, by the orders' net moments. Spin–orbit coupling is left out, and the functional describes the f moments of Cm badly, so what follows may be far from the truth.", "The chief couplings in meV, each with the first atom's number of such neighbours and how their spins lie: Cm–Cm −6.20 (1 at 3.39 Å, opposed), −1.26 (4 at 4.02 Å, half opposed), −0.07 (2 at 4.88 Å, parallel), −0.04 (2 at 5.68 Å, opposed), +0.01 (4 at 6.29 Å, half opposed).", "All of one atom's couplings add up to: Cm +6.13 meV. In such a sum each counts as positive where it favours this order. In the model, parallel spins lie 8.8 meV per spin above this order, with the structure held.", "Cooled in UppASD, the model ends in a spiral or canted state, 0.36 meV per spin below this order. That gain is 10.6% of the cooled state's energy. In that state the Cm–Cm pairs at 4.02 Å that are parallel in this order have a mean cosine of −0.22, and the Cm–Cm pairs at 4.02 Å that are opposed in this order have a mean cosine of −0.18.", "In a classical Monte Carlo (UppASD) the cooled state orders at 1.9 K, against 27 K in mean field. That state isn't the collinear order that was calculated. Many other orders have almost the same energy, and the order in which the simulated sample began may only be frozen in, so the Monte Carlo's figure is an upper bound. The Curie–Weiss temperature is −44 K for these classical spins."]}, "run_times": {"this_property": ["r²SCAN single point, 13 runs (spin-polarised): from 36 s to 99 s (both of those: 48 atoms, 3×3×3 k-mesh) on 16 vCPUs (Intel Xeon), summing to 13 min.", "r²SCAN single point, 2 runs (24 atoms, 45 k-points, spin-polarised): 60 to 73 s each on 4 vCPUs (Intel Xeon).", "UppASD, classical Heisenberg Monte Carlo temperature scan with the model's ground state (4 spins and 26 couplings per cell, supercells of some thousands of spins): 34 s on 16 vCPUs (AMD EPYC).", "Together these used 3.7 vCPU-hours."]}}